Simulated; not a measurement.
{"series": "Ordered monolayers: R = biphenyl-4-yl; bare Rh(111); 3.22 molecules per nm²", "what_changes": "the head", "about": "These values are gathered from the members' own records, and the series may have further members that aren't given here. A pair of members is compared in the methods that have both. The methods disagree on it if two put it in opposite orders, each by more than any stated margin, and it's otherwise too close to tell if one is within that margin. Signs are counted likewise. A percentage is null where the mean size is within the margin. Agreement between methods doesn't show that they're right.", "quantities": [{"quantity": "the energy of the equation, per molecule, in eV", "methods_and_checks": ["Plane-wave PAW DFT in VASP 6.6.1, at 0 K with no vibrations. rev-vdW-DF2 relaxed the structures, and r²SCAN+rVV10, optB88-vdW and BEEF-vdW are single points on those. These calculations missed our marks against measured monolayers, as their changes of work function are off by 69 to 87%, mostly too negative, and their energies are unchecked. A second, harder search of 55 random layers found a packing over 0.1 eV lower for 3 of them, by up to 0.3 eV (16%). It moved their changes of work function, which depend strongly on the packing, by about 0.14 eV (12%) on average, and by up to 1.6 eV."], "members": [{"member": "R–COOH → RCOO* + ½ H₂", "rev-vdW-DF2": -1.35, "r²SCAN+rVV10": -1.58, "optB88-vdW": -1.68, "BEEF-vdW": -0.99}, {"member": "R–PO(OH)₂ → RPO₃H* + ½ H₂", "rev-vdW-DF2": -2.05, "r²SCAN+rVV10": -2.34, "optB88-vdW": -2.41, "BEEF-vdW": -1.56}, {"member": "R–SH → RS* + ½ H₂", "rev-vdW-DF2": -2.61, "r²SCAN+rVV10": -2.88, "optB88-vdW": -2.8, "BEEF-vdW": -1.95}], "agreement": {"margin": 0.1, "all methods": {"on_each_member's_sign": {"agree": 3, "disagree": 0}, "on_each_pair's_order": {"agree": 3, "disagree": 0}}, "r²SCAN+rVV10 against rev-vdW-DF2": {"on_each_member's_sign": {"agree": 3, "disagree": 0}, "on_each_pair's_order": {"agree": 3, "disagree": 0}, "mean_difference": -0.263, "mean_absolute_difference_as_percent_of_the_mean_size": 13.1, "mean_absolute_difference_in_changes_between_members_as_percent_of_their_mean_size": 4.8}, "optB88-vdW against rev-vdW-DF2": {"on_each_member's_sign": {"agree": 3, "disagree": 0}, "on_each_pair's_order": {"agree": 3, "disagree": 0}, "mean_difference": -0.293, "mean_absolute_difference_as_percent_of_the_mean_size": 14.6, "mean_absolute_difference_in_changes_between_members_as_percent_of_their_mean_size": 13.5}, "BEEF-vdW against rev-vdW-DF2": {"on_each_member's_sign": {"agree": 3, "disagree": 0}, "on_each_pair's_order": {"agree": 3, "disagree": 0}, "mean_difference": 0.503, "mean_absolute_difference_as_percent_of_the_mean_size": 25.1, "mean_absolute_difference_in_changes_between_members_as_percent_of_their_mean_size": 23.8}}}, {"quantity": "the change of work function, in eV", "methods_and_checks": ["Plane-wave PAW DFT in VASP 6.6.1, at 0 K with no vibrations. rev-vdW-DF2 relaxed the structures, and r²SCAN+rVV10, optB88-vdW and BEEF-vdW are single points on those. These calculations missed our marks against measured monolayers, as their changes of work function are off by 69 to 87%, mostly too negative, and their energies are unchecked. A second, harder search of 55 random layers found a packing over 0.1 eV lower for 3 of them, by up to 0.3 eV (16%). It moved their changes of work function, which depend strongly on the packing, by about 0.14 eV (12%) on average, and by up to 1.6 eV."], "members": [{"member": "R–COOH → RCOO* + ½ H₂", "rev-vdW-DF2": -1.42, "r²SCAN+rVV10": -1.37, "optB88-vdW": -1.38, "BEEF-vdW": -1.24}, {"member": "R–PO(OH)₂ → RPO₃H* + ½ H₂", "rev-vdW-DF2": -1.35, "r²SCAN+rVV10": -1.28, "optB88-vdW": -1.31, "BEEF-vdW": -1.17}, {"member": "R–SH → RS* + ½ H₂", "rev-vdW-DF2": -1.54, "r²SCAN+rVV10": -1.49, "optB88-vdW": -1.51, "BEEF-vdW": -1.34}], "agreement": {"margin": 0.3, "all methods": {"on_each_member's_sign": {"agree": 3, "disagree": 0}, "on_each_pair's_order": {"agree": 0, "disagree": 0, "too_close_to_tell": 3}}, "r²SCAN+rVV10 against rev-vdW-DF2": {"on_each_member's_sign": {"agree": 3, "disagree": 0}, "on_each_pair's_order": {"agree": 0, "disagree": 0, "too_close_to_tell": 3}, "mean_difference": 0.0567, "mean_absolute_difference_as_percent_of_the_mean_size": 3.9, "mean_absolute_difference_in_changes_between_members_as_percent_of_their_mean_size": null}, "optB88-vdW against rev-vdW-DF2": {"on_each_member's_sign": {"agree": 3, "disagree": 0}, "on_each_pair's_order": {"agree": 0, "disagree": 0, "too_close_to_tell": 3}, "mean_difference": 0.0367, "mean_absolute_difference_as_percent_of_the_mean_size": 2.6, "mean_absolute_difference_in_changes_between_members_as_percent_of_their_mean_size": null}, "BEEF-vdW against rev-vdW-DF2": {"on_each_member's_sign": {"agree": 3, "disagree": 0}, "on_each_pair's_order": {"agree": 0, "disagree": 0, "too_close_to_tell": 3}, "mean_difference": 0.187, "mean_absolute_difference_as_percent_of_the_mean_size": 13.0, "mean_absolute_difference_in_changes_between_members_as_percent_of_their_mean_size": null}}}]}